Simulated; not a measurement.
{"material": "P2₁/c Bi₂O₃(10-1) on Fm-3m PbS(111)", "family": "junctions of semiconductors and insulators", "design": {"substrate": "PbS", "film": "Bi2O3", "fit": 1}, "method": "One abrupt interface between two stoichiometric slabs in vacuum, at 0 K, with the film strained to the substrate. Indices are on the axes of each space group's standard setting. Each crystal was relaxed beforehand in r²SCAN+rVV10 in VASP. The learned potential PET-MAD ranked its faces and endings, and with D3 chose the arrangement, and but for magnetic metals and some other magnets set the film's thinning and inner displacements and each slab's far face, which DFT holds as they are. r²SCAN+rVV10 in our DFT code (PAW, 480 eV, dipole correction) relaxed up to 6 Å on each side of the interface, and the same atoms of each slab alone, for up to three pairs of endings. The values are those of the pair with the highest work of separation less the cost of its two cuts, which is the potential's less what the bare slabs gain in DFT. Band edges are those of the unstrained bulk crystals in HSE06, plus any spin–orbit shift, lined up by the atoms' potentials in each slab's middle, and followed to the interface along any field there. The spin–orbit shifts of PbS and Bi₂O₃ are HSE06's own, on that build. They're how far the whole zone's edges move, against the mean potential, when the coupling is turned on.", "check_against_measurements": {"summary": "The valence offsets were compared with published measurements on 103 pairs, whatever face was measured, and the conduction offsets on 40, many of them derived from measured gaps. They were 0.91 and 0.93 eV off (root mean square). Half of the valence offsets were within 0.38 eV, but 19 missed by over 1 eV, and the worst by 3.9 eV. Sorted afterwards, those with a face that is said to be made neutral by a partly filled plane, or with a warning of a field, did no better than predicting no change, and those with a gap of over 6 eV were about 1.2 eV off. The work and the dipole are unchecked. About a fifth of the library was added after this comparison: most of its magnets, ordered alloys and semimetals, every crystal of over 24 atoms, and those with Pr, Nd or a noble gas.", "properties": {"valence offset": {"bar": "missed, with a mean error in a change of 0.92 eV, against a bar of 0.35 and 1.76 for predicting no change", "least_change_taken_as_resolved": "0.95 eV"}, "conduction offset": {"bar": "missed, with a mean error in a change of 0.70 eV, against a bar of 0.35 and 1.42 for predicting no change", "least_change_taken_as_resolved": "0.95 eV"}}}, "known_limit": "Our DFT code often warns that a k-mesh, which is shifted off Γ, lacks the crystal's symmetry. For 107 bulk crystals with that warning, the HSE06 gaps were within 0.1 eV of VASP's. Its effect on the slabs is untested.", "warnings": ["Nothing tests how far the two crystals would react in time, or whether this interface could be grown. Other faces, endings or oxygen contents can give very different values."], "caution": "Some of these results are doubtful; see the notes after them.", "substrate": {"formula": "PbS", "space_group": "Fm-3m", "lattice_lengths_A": [5.944, 5.944, 5.944], "face": "(111)", "cells_in_the_ending": 2, "outer_planes_before_relaxing": "Pb, S₂ at 1.7 Å", "on_the_relaxed_bare_face": "each element's outermost atom lies at a depth of 0.0 Å for Pb and 1.3 Å for S", "hse06_gap_eV": 0.3, "r2scan_rvv10_gap_without_spin_orbit_coupling_eV": 0.59, "spin_orbit_coupling_included": true, "bare_ionisation_energy_eV": 4.01, "bare_electron_affinity_eV": 3.71}, "film": {"formula": "Bi2O3", "space_group": "P2_1/c", "lattice_lengths_A": [5.869, 8.058, 7.445], "face": "(10-1)", "cells_in_the_ending": 1, "outer_planes_before_relaxing": "BiO, BiO at 0.7 Å, O at 1.0 Å, O₂ at 1.9 Å (the cut goes through a plane of Bi₂O₂, and leaves it partly filled, with BiO)", "on_the_relaxed_bare_face": "each element's outermost atom lies at a depth of 0.0 Å for O and 0.1 Å for Bi", "note": "The lattice lengths are the unstrained crystal's, and the bare levels the strained film's.", "hse06_gap_eV": 2.94, "r2scan_rvv10_gap_without_spin_orbit_coupling_eV": 2.6, "spin_orbit_coupling_included": true, "bare_ionisation_energy_eV": 5.48, "bare_electron_affinity_eV": 2.54}, "fit": "1 cell of Bi₂O₃(10-1) on 4 of PbS(111), with [101] along [1-21], in 61.2 Å² and 126 atoms; the film is strained by +4.3% and −2.9% in the plane and +0.0% along its normal", "values": {"valence_offset_eV": -2.07, "conduction_offset_eV": 0.57, "work_of_separation_J_per_m2": 0.38, "shortest_distance_across_A": 2.38, "interface_dipole_eV": -0.6, "alignment": "straddling (type I), with the lower conduction edge in PbS and the higher valence edge in PbS"}, "standard_errors": {}, "definitions": {"valence_offset_eV": "The film's valence edge less the substrate's.", "conduction_offset_eV": "The film's conduction edge less the substrate's.", "work_of_separation_J_per_m2": "The energy to part the interface into two relaxed slabs, with the film still strained.", "shortest_distance_across_A": "The shortest distance between an atom of the substrate and one of the film.", "interface_dipole_eV": "How far joining raises the film's levels against the substrate's, from where a common vacuum level puts them."}, "search": ["the learned potential PET-MAD, with D3's dispersion, relaxed 32 placings, and has a work of separation of 0.41 J/m² for this one", "PbS(111) is made neutral by a partly filled outer plane, and ends, before relaxing and in 2 cells of its face, in Pb, S₂ at 1.7 Å", "Bi₂O₃ ends, before relaxing and in one cell of its face, in BiO, BiO at 0.7 Å, O at 1.0 Å, O₂ at 1.9 Å (the cut goes through a plane of Bi₂O₂, and leaves it partly filled, with BiO)"], "other_endings": [], "bonding": "shortest distance across 2.38 Å (O–Pb, the film's atom first); contacts within 1.17 times their covalent radii and 0.7 Å of both atoms' shortest: O–Pb 1.6 per nm² at 2.38 Å, Bi–Pb 1.6 per nm² at 3.28 Å", "structure": {"cell_A": [[0.0, 7.28, 0.0], [-8.407, 0.0, 0.0], [0.0, 0.0, 57.6]], "symbols": "Pb S S Pb Pb S S Pb Pb S S Pb Pb S S Pb Pb S S Pb Pb S S Pb Pb S S Pb Pb S S Pb Pb S S Pb Pb S S Pb Pb S S Pb Pb S S Pb Pb S S Pb Pb S S Pb Bi O Bi O O O O Bi Bi O O Bi Bi O O O O Bi Bi O O Bi Bi O O O O Bi Bi O O Bi Bi O O O O Bi Bi O O Bi Bi O O O O Bi Bi O O Bi Bi O O O O Bi Bi O O Bi Bi O O O O Bi O Bi", "substrate_atoms": 56, "positions_from_the_learned_potential_A": [[-2.1, 6.24, 6.79], [-4.2, 5.03, 8.1], [-2.11, 1.09, 8.3], [-4.21, 0.05, 9.94], [-2.1, 3.64, 9.94], [-2.1, 5.99, 11.71], [-4.2, 2.51, 11.61], [-2.1, 1.21, 13.39], [-4.2, 4.85, 13.39], [-4.2, 0.0, 15.11], [-2.1, 3.64, 15.11], [-4.2, 2.43, 16.82], [-2.1, 6.07, 16.82], [-2.1, 1.21, 18.54], [-4.2, 4.85, 18.54], [-2.1, 3.64, 20.25], [-4.2, 0.0, 20.25], [-4.2, 2.43, 21.97], [-2.1, 6.07, 21.97], [-4.2, 4.85, 23.69], [-2.1, 1.21, 23.69], [-2.11, 3.72, 25.36], [-4.15, 7.25, 25.37], [-2.12, 6.08, 27.14], [-4.21, 2.35, 27.17], [-4.27, 4.69, 29.01], [-2.14, 1.3, 28.8], [-2.3, 3.4, 30.47], [-6.3, 6.24, 6.79], [-8.41, 5.03, 8.1], [-6.31, 1.09, 8.3], [-0.0, 0.05, 9.94], [-6.3, 3.64, 9.94], [-6.31, 5.99, 11.71], [-8.41, 2.51, 11.61], [-6.3, 1.21, 13.39], [-8.41, 4.85, 13.39], [0.0, 0.0, 15.11], [-6.3, 3.64, 15.11], [0.0, 2.43, 16.82], [-6.3, 6.07, 16.82], [-6.3, 1.21, 18.54], [-8.41, 4.85, 18.54], [-6.3, 3.64, 20.25], [0.0, 0.0, 20.25], [0.0, 2.43, 21.97], [-6.3, 6.07, 21.97], [0.0, 4.85, 23.69], [-6.3, 1.21, 23.69], [-6.32, 3.7, 25.34], [-0.03, 7.18, 25.43], [-6.37, 6.05, 27.11], [-0.06, 2.36, 27.15], [-8.34, 4.78, 28.71], [-6.31, 1.3, 28.78], [-6.46, 3.54, 30.11], [-3.11, 4.41, 50.71], [-3.84, 2.27, 50.81], [-2.21, 1.28, 50.04], [-2.99, 6.52, 49.86], [-1.44, 3.56, 49.74], [-5.89, 0.13, 48.61], [-4.16, 4.32, 48.91], [-5.32, 2.36, 48.63], [-7.92, 6.92, 48.2], [-3.33, 1.4, 48.22], [-7.43, 4.7, 48.04], [-3.93, 6.36, 47.93], [-0.84, 3.76, 47.56], [-8.13, 1.76, 47.35], [-1.78, 5.91, 47.09], [-5.23, 2.6, 46.43], [-7.48, 6.7, 46.12], [-6.22, 4.92, 45.89], [-3.22, 2.23, 45.54], [-7.96, 3.82, 45.42], [-3.77, 0.04, 45.39], [-7.43, 1.62, 45.3], [-2.02, 6.21, 44.92], [-3.2, 4.39, 44.66], [-1.01, 1.25, 44.45], [-6.07, 5.2, 43.69], [-3.87, 2.05, 43.48], [-5.06, 0.24, 43.22], [-8.07, 4.74, 42.85], [-3.3, 6.4, 42.77], [-7.48, 2.52, 42.69], [-3.89, 4.22, 42.6], [-0.86, 1.48, 42.23], [-8.14, 6.88, 41.96], [-1.88, 3.78, 41.77], [-5.2, 0.38, 41.0], [-7.34, 4.56, 40.81], [-6.21, 2.68, 40.53], [-3.19, 7.22, 40.16], [-8.0, 1.64, 40.07], [-3.78, 5.04, 40.0], [-7.42, 6.69, 39.92], [-2.02, 3.92, 39.55], [-3.2, 2.11, 39.28], [-1.01, 6.25, 39.08], [-6.07, 2.92, 38.31], [-3.87, 7.05, 38.1], [-5.06, 5.24, 37.84], [-8.07, 2.53, 37.49], [-3.31, 4.13, 37.35], [-7.56, 0.32, 37.33], [-3.9, 1.95, 37.24], [-0.93, 6.5, 36.91], [-8.07, 4.72, 36.64], [-1.85, 1.52, 36.36], [-5.33, 5.52, 35.64], [-7.45, 2.38, 35.4], [-6.32, 0.36, 35.26], [-3.17, 5.15, 34.7], [-8.14, 6.75, 34.72], [-3.67, 2.75, 34.6], [-7.65, 4.54, 34.56], [-1.71, 1.77, 34.23], [-2.91, 7.16, 33.64], [-1.25, 4.03, 34.07], [-5.71, 0.58, 33.05], [-4.15, 4.88, 32.81], [-5.11, 2.85, 33.03], [-3.68, 2.04, 31.74], [-4.12, 7.05, 31.9]], "relaxed_positions_A": [[-2.1, 6.24, 6.79], [-4.2, 5.03, 8.1], [-2.11, 1.09, 8.3], [-4.21, 0.05, 9.94], [-2.1, 3.64, 9.94], [-2.1, 5.99, 11.71], [-4.2, 2.51, 11.61], [-2.1, 1.21, 13.39], [-4.2, 4.85, 13.39], [-4.2, 0.0, 15.11], [-2.1, 3.64, 15.11], [-4.2, 2.43, 16.82], [-2.1, 6.07, 16.82], [-2.1, 1.21, 18.54], [-4.2, 4.85, 18.54], [-2.1, 3.64, 20.25], [-4.2, 0.0, 20.25], [-4.2, 2.43, 21.97], [-2.1, 6.07, 21.97], [-4.2, 4.85, 23.69], [-2.1, 1.21, 23.69], [-2.1, 3.7, 25.39], [-4.16, 7.26, 25.4], [-2.14, 6.05, 27.09], [-4.22, 2.33, 27.17], [-4.24, 4.73, 29.01], [-2.13, 1.28, 28.84], [-2.26, 3.42, 30.41], [-6.3, 6.24, 6.79], [-8.41, 5.03, 8.1], [-6.31, 1.09, 8.3], [-0.0, 0.05, 9.94], [-6.3, 3.64, 9.94], [-6.31, 5.99, 11.71], [-8.41, 2.51, 11.61], [-6.3, 1.21, 13.39], [-8.41, 4.85, 13.39], [0.0, 0.0, 15.11], [-6.3, 3.64, 15.11], [0.0, 2.43, 16.82], [-6.3, 6.07, 16.82], [-6.3, 1.21, 18.54], [-8.41, 4.85, 18.54], [-6.3, 3.64, 20.25], [0.0, 0.0, 20.25], [0.0, 2.43, 21.97], [-6.3, 6.07, 21.97], [0.0, 4.85, 23.69], [-6.3, 1.21, 23.69], [-6.31, 3.69, 25.37], [-0.02, 7.2, 25.45], [-6.37, 6.05, 27.07], [-0.06, 2.35, 27.16], [-8.35, 4.81, 28.74], [-6.3, 1.28, 28.83], [-6.46, 3.58, 30.08], [-3.13, 4.42, 50.63], [-3.86, 2.28, 50.73], [-2.23, 1.29, 49.96], [-3.01, 6.53, 49.78], [-1.45, 3.57, 49.66], [-5.91, 0.14, 48.52], [-4.18, 4.33, 48.83], [-5.34, 2.37, 48.54], [-7.94, 6.93, 48.12], [-3.35, 1.41, 48.14], [-7.45, 4.71, 47.96], [-3.95, 6.38, 47.85], [-0.86, 3.77, 47.48], [-8.14, 1.78, 47.27], [-1.8, 5.93, 47.01], [-5.25, 2.62, 46.35], [-7.5, 6.72, 46.04], [-6.24, 4.93, 45.81], [-3.24, 2.24, 45.46], [-7.98, 3.83, 45.33], [-3.79, 0.05, 45.31], [-7.45, 1.64, 45.22], [-2.04, 6.22, 44.84], [-3.22, 4.4, 44.58], [-1.02, 1.26, 44.37], [-6.09, 5.21, 43.61], [-3.89, 2.07, 43.4], [-5.08, 0.25, 43.14], [-8.09, 4.75, 42.76], [-3.32, 6.41, 42.69], [-7.5, 2.53, 42.61], [-3.91, 4.24, 42.52], [-0.88, 1.49, 42.15], [-8.16, 6.89, 41.88], [-1.9, 3.79, 41.68], [-5.22, 0.4, 40.92], [-7.36, 4.57, 40.73], [-6.23, 2.7, 40.45], [-3.21, 7.23, 40.08], [-8.02, 1.65, 39.99], [-3.79, 5.05, 39.92], [-7.44, 6.7, 39.84], [-2.04, 3.94, 39.46], [-3.22, 2.12, 39.2], [-1.02, 6.26, 38.99], [-6.09, 2.93, 38.23], [-3.89, 7.07, 38.02], [-5.08, 5.25, 37.76], [-8.07, 2.54, 37.38], [-3.32, 4.15, 37.3], [-7.58, 0.34, 37.27], [-3.89, 1.98, 37.14], [-0.94, 6.52, 36.82], [-8.06, 4.75, 36.56], [-1.86, 1.54, 36.27], [-5.33, 5.52, 35.58], [-7.42, 2.4, 35.32], [-6.31, 0.37, 35.14], [-3.17, 5.18, 34.64], [-8.15, 6.78, 34.66], [-3.67, 2.76, 34.57], [-7.67, 4.57, 34.47], [-1.75, 1.78, 34.13], [-2.94, 7.18, 33.58], [-1.26, 4.06, 34.03], [-5.75, 0.54, 32.98], [-4.15, 4.89, 32.76], [-5.1, 2.89, 32.98], [-3.64, 2.04, 31.78], [-4.14, 7.08, 31.82]], "largest_force_eV_per_A": 0.049}, "notes_on_the_results": {"warnings": ["PbS's bare levels, and so the dipole, are those of its partly filled plane, and may be far from a real surface's. So may the line-up, where the crystals hardly bond.", "Spin–orbit coupling may close or invert PbS's gap, so its edges may be out by a few tenths of an eV.", "Bi₂O₃'s bare levels, and so the dipole, are those of its partly filled plane, and may be far from a real surface's. So may the line-up, where the crystals hardly bond.", "The comparison with measurements had no search of the whole zone, and took every spin–orbit shift from r²SCAN, so it doesn't test how the edges of PbS and Bi₂O₃ are found here."]}, "run_times": ["structure search with the learned potential PET-MAD and D3 (126 atoms): 324 s on 16 vCPUs (AMD EPYC).", "r²SCAN+rVV10 potentials and edges of a bulk crystal in our DFT code, 2 runs (2 to 20 atoms): 5 to 8 s each on 16 vCPUs (AMD EPYC).", "HSE06 band edges of a bulk crystal in our DFT code (2 atoms): 8 s on 16 vCPUs (AMD EPYC).", "HSE06 band edges of a bulk crystal in our DFT code (20 atoms): 19 s on 60 vCPUs (Intel Xeon).", "r²SCAN+rVV10 relaxation of a slab in our DFT code, 3 runs (56 to 126 atoms): 35 to 286 s each on 16 vCPUs (AMD EPYC, Intel Xeon).", "r²SCAN+rVV10 single point of a slab in our DFT code, 3 runs (56 to 126 atoms): 44 to 208 s each on 16 vCPUs (AMD EPYC).", "HSE06 band edges of PbS, at listed points and over the zone, in our DFT code (2 atoms): 9 s on 16 vCPUs (AMD EPYC).", "HSE06 band edges of PbS over the zone, without and with spin–orbit coupling, each started from r²SCAN, in our DFT code (2 atoms): 54 s on 16 vCPUs (Intel Xeon).", "HSE06 band edges of Bi₂O₃, at listed points and over the zone, in our DFT code (20 atoms): 18 s on 16 vCPUs (AMD EPYC).", "HSE06 band edges of Bi₂O₃ over the zone, without and with spin–orbit coupling, each started from r²SCAN, in our DFT code (20 atoms): 169 s on 16 vCPUs (Intel Xeon)."]}